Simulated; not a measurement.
{"formula": "FrK3I4", "space_group": "P2/c", "property": "Bader charges", "method": {"name": "r²SCAN+rVV10, with Bader's analysis of the density", "program": "our DFT code", "known_error": "In our tests on over 100 crystals, our DFT code's and VASP's mean charges of an element differed by 0.01 e in the median, and by about 0.3 e at most, in perchlorates, where our DFT code's match a calculation with all the electrons."}, "notes": ["A Bader charge is not an oxidation state: in a salt it's usually smaller, and in an alloy it also counts how the atoms share the space.", "Our own script averages the atoms' charges, and gives any maximum of the density on a bond between two like atoms of a non-metal or metalloid to those atoms.", "The values leave out spin–orbit coupling.", "The remaining notes are on the crystal's structure and ground state.", "Nearly all the compounds of Fr from which the hull is built are copies of like elements' compounds, so a missing competing phase is likelier than usual.", "The gap of a halide in r²SCAN+rVV10 is typically 25 to 35% too narrow, by our tests.", "With spin–orbit coupling a gap in r²SCAN+rVV10 is usually too narrow, so it needn't be nearer the real one than the gap without."], "structure": {"cell": {"a": 8.881, "b": 10.255, "c": 8.821, "beta": 109.56}, "sites": [["Fr", "2e", 0, 0.1228, 0.25], ["K", "2e", 0, 0.6202, 0.25], ["K", "2f", 0.5, 0.3802, 0.25], ["K", "2f", 0.5, 0.8723, 0.25], ["I", "4g", 0.2561, 0.3855, 0.5125], ["I", "4g", 0.2757, 0.1401, 0.9993]], "relaxed_in": "r²SCAN+rVV10", "starting_structure": "a guess, made by putting other elements into another crystal's structure, with its cell estimated from like compounds, by learned potentials and a fit to DFT's volumes"}, "values": {"mean_charges_e": {"Fr": 0.8, "K": 0.84, "I": -0.83}, "mean_basin_volumes_Å3": {"Fr": 45.5, "K": 23.8, "I": 64.0}}, "ground_state": {"method": "r²SCAN+rVV10", "program": "our DFT code", "energy_above_hull_meV_per_atom": 30, "magnetic_order": "none"}, "run_times": {"this_property": ["Our DFT code, r²SCAN+rVV10 single point with Bader charges (16 atoms, 60 k-points): 44 s on 16 vCPUs (Intel Xeon)."]}}